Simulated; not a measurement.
{"series": "Interstitials diffusing along the (011) twin boundary of TiSi2 (C54)", "what_changes": "the moving element", "about": "These values are gathered from the members' own records, and the series may have further members that aren't given here. A pair of members is compared in the methods that have both. The methods disagree on it if two put it in opposite orders, each by more than any stated margin, and it's otherwise too close to tell if one is within that margin. Signs are counted likewise. A percentage is null where the mean size is within the margin. Agreement between methods doesn't show that they're right.", "quantities": [{"quantity": "migration barrier in the easiest direction, in eV", "methods_and_checks": ["r²SCAN forms and saddles in the DFT code, from a learned potential's search, with the other methods as single points on those structures, scaled to their own lattices. They're at 0 K, with one defect in a small periodic cell. Each migration barrier counts from the lowest state in its own cell, so a boundary that binds the mover can have a higher one than the crystal and still carry more. A migration barrier leaves out the cost of forming the defect. Antisites weren't sought beside a guest, while one of the host's own defects stands for any small group that was found with that atom less or more. Too few measurements could be compared to pass or fail our migration barriers in conducting compounds. The mean error of r²SCAN was 1.56 eV for 3 loosely measured activation energies of guests in films of TiN (205% of their size, with all of ours too high). Such measurements disagree widely, and a film may have open gaps between its grains."], "members": [{"member": "H as an interstitial", "r²SCAN": 0.84, "PBEsol": 0.85, "RPBE": 0.77}, {"member": "B as an interstitial", "r²SCAN": 1.6, "PBEsol": 1.46, "RPBE": 1.46}, {"member": "C as an interstitial", "r²SCAN": 0.97, "PBEsol": 1.05, "RPBE": 0.82}, {"member": "N as an interstitial", "r²SCAN": 0.97, "PBEsol": 0.81, "RPBE": 0.84}, {"member": "O as an interstitial", "r²SCAN": 0.78, "PBEsol": 0.68, "RPBE": 0.64}, {"member": "F as an interstitial", "r²SCAN": 1.21, "PBEsol": 1.21, "RPBE": 1.1}, {"member": "the Si interstitial", "r²SCAN": 0.43, "PBEsol": 0.42, "RPBE": 0.36}, {"member": "the Ti interstitial", "note": "For the Ti interstitial, at the boundary: its route along [01-1] passes a form with an atom on another element's site, and such routes weren't sought systematically.", "r²SCAN": 1.13, "PBEsol": 1.07, "RPBE": 0.99}], "agreement": {"margin": 0.05, "all methods": {"on_each_member's_sign": {"agree": 8, "disagree": 0}, "on_each_pair's_order": {"agree": 24, "disagree": 0, "too_close_to_tell": 4}}, "PBEsol against r²SCAN": {"on_each_member's_sign": {"agree": 8, "disagree": 0}, "on_each_pair's_order": {"agree": 25, "disagree": 0, "too_close_to_tell": 3}, "mean_difference": -0.0475, "mean_absolute_difference_as_percent_of_the_mean_size": 7.1, "mean_absolute_difference_in_changes_between_members_as_percent_of_their_mean_size": 24.8}, "RPBE against r²SCAN": {"on_each_member's_sign": {"agree": 8, "disagree": 0}, "on_each_pair's_order": {"agree": 26, "disagree": 0, "too_close_to_tell": 2}, "mean_difference": -0.119, "mean_absolute_difference_as_percent_of_the_mean_size": 12.0, "mean_absolute_difference_in_changes_between_members_as_percent_of_their_mean_size": 9.0}}}, {"quantity": "segregation energy of the lowest state, in eV (negative where it's bound)", "methods_and_checks": [{"for": ["H as an interstitial", "B as an interstitial", "C as an interstitial", "N as an interstitial", "O as an interstitial", "F as an interstitial", "the Si interstitial"], "about": "r²SCAN forms and saddles in the DFT code, from a learned potential's search, with the other methods as single points on those structures, scaled to their own lattices. They're at 0 K, with one defect in a small periodic cell. Each migration barrier counts from the lowest state in its own cell, so a boundary that binds the mover can have a higher one than the crystal and still carry more. A migration barrier leaves out the cost of forming the defect. Antisites weren't sought beside a guest, while one of the host's own defects stands for any small group that was found with that atom less or more. Too few measurements could be compared to pass or fail our migration barriers in conducting compounds. The mean error of r²SCAN was 1.56 eV for 3 loosely measured activation energies of guests in films of TiN (205% of their size, with all of ours too high). Such measurements disagree widely, and a film may have open gaps between its grains."}, {"for": ["the Ti interstitial"], "about": "r²SCAN forms and saddles in the DFT code, from a learned potential's search, with the other methods as single points on those structures, scaled to their own lattices. They're at 0 K, with one defect in a small periodic cell. Each migration barrier counts from the lowest state in its own cell, so a boundary that binds the mover can have a higher one than the crystal and still carry more. A migration barrier leaves out the cost of forming the defect. Antisites weren't sought beside a guest, while one of the host's own defects stands for any small group that was found with that atom less or more. Too few measurements could be compared to pass or fail our migration barriers in conducting compounds. The mean error of r²SCAN was 1.56 eV for 3 loosely measured activation energies of guests in films of TiN (205% of their size, with all of ours too high). Such measurements disagree widely, and a film may have open gaps between its grains. The perfect crystal's energy, from which a segregation energy counts, is corrected to a cell of 384 sites, by r²SCAN's change there, in every method. "}], "members": [{"member": "H as an interstitial", "r²SCAN": -0.45, "PBEsol": -0.48, "RPBE": -0.43}, {"member": "B as an interstitial", "r²SCAN": -0.09, "PBEsol": -0.11, "RPBE": -0.09}, {"member": "C as an interstitial", "r²SCAN": -0.14, "PBEsol": -0.18, "RPBE": -0.13}, {"member": "N as an interstitial", "r²SCAN": -0.31, "PBEsol": -0.31, "RPBE": -0.27}, {"member": "O as an interstitial", "r²SCAN": -0.79, "PBEsol": -0.72, "RPBE": -0.72}, {"member": "F as an interstitial", "note": "For F as an interstitial, in the perfect crystal: its lowest form also has Si of the clean cell over 0.7 Å from any site, as when the guest pushes an atom aside or takes its place.", "r²SCAN": -1.11, "PBEsol": -1.19, "RPBE": -1.1}, {"member": "the Si interstitial", "r²SCAN": -1.12, "PBEsol": -1.41, "RPBE": -1.17}, {"member": "the Ti interstitial", "note": "For the Ti interstitial, at the boundary: its route along [01-1] passes a form with an atom on another element's site, and such routes weren't sought systematically. For the Ti interstitial, in the perfect crystal: its route in any direction passes a form with an atom on another element's site, and such routes weren't sought systematically.", "r²SCAN": -1.36, "PBEsol": -1.64, "RPBE": -1.38}], "agreement": {"margin": 0.05, "all methods": {"on_each_member's_sign": {"agree": 8, "disagree": 0}, "on_each_pair's_order": {"agree": 26, "disagree": 0, "too_close_to_tell": 2}}, "PBEsol against r²SCAN": {"on_each_member's_sign": {"agree": 8, "disagree": 0}, "on_each_pair's_order": {"agree": 26, "disagree": 0, "too_close_to_tell": 2}, "mean_difference": -0.0837, "mean_absolute_difference_as_percent_of_the_mean_size": 15.1, "mean_absolute_difference_in_changes_between_members_as_percent_of_their_mean_size": 24.9}, "RPBE against r²SCAN": {"on_each_member's_sign": {"agree": 8, "disagree": 0}, "on_each_pair's_order": {"agree": 26, "disagree": 0, "too_close_to_tell": 2}, "mean_difference": 0.01, "mean_absolute_difference_as_percent_of_the_mean_size": 4.1, "mean_absolute_difference_in_changes_between_members_as_percent_of_their_mean_size": 7.3}}}, {"quantity": "migration barrier in the easiest direction less the perfect crystal's, in eV", "methods_and_checks": ["r²SCAN forms and saddles in the DFT code, from a learned potential's search, with the other methods as single points on those structures, scaled to their own lattices. They're at 0 K, with one defect in a small periodic cell. Each migration barrier counts from the lowest state in its own cell, so a boundary that binds the mover can have a higher one than the crystal and still carry more. A migration barrier leaves out the cost of forming the defect. Antisites weren't sought beside a guest, while one of the host's own defects stands for any small group that was found with that atom less or more. Too few measurements could be compared to pass or fail our migration barriers in conducting compounds. The mean error of r²SCAN was 1.56 eV for 3 loosely measured activation energies of guests in films of TiN (205% of their size, with all of ours too high). Such measurements disagree widely, and a film may have open gaps between its grains."], "members": [{"member": "H as an interstitial", "r²SCAN": 0.45, "PBEsol": 0.41, "RPBE": 0.38}, {"member": "B as an interstitial", "r²SCAN": -0.1, "PBEsol": -0.29, "RPBE": -0.14}, {"member": "C as an interstitial", "r²SCAN": -0.01, "PBEsol": 0.11, "RPBE": -0.02}, {"member": "N as an interstitial", "r²SCAN": 0.04, "PBEsol": 0.0, "RPBE": 0.02}, {"member": "O as an interstitial", "r²SCAN": 0.32, "PBEsol": 0.32, "RPBE": 0.29}, {"member": "F as an interstitial", "note": "For F as an interstitial, in the perfect crystal: its lowest form also has Si of the clean cell over 0.7 Å from any site, as when the guest pushes an atom aside or takes its place.", "r²SCAN": 0.87, "PBEsol": 0.92, "RPBE": 0.83}, {"member": "the Si interstitial", "r²SCAN": 0.37, "PBEsol": 0.33, "RPBE": 0.28}, {"member": "the Ti interstitial", "note": "For the Ti interstitial, at the boundary: its route along [01-1] passes a form with an atom on another element's site, and such routes weren't sought systematically. For the Ti interstitial, in the perfect crystal: its route in any direction passes a form with an atom on another element's site, and such routes weren't sought systematically.", "r²SCAN": 0.05, "PBEsol": -0.02, "RPBE": 0.04}], "agreement": {"margin": 0.05, "all methods": {"on_each_member's_sign": {"agree": 5, "disagree": 0, "too_close_to_tell": 3}, "on_each_pair's_order": {"agree": 24, "disagree": 1, "too_close_to_tell": 3}}, "PBEsol against r²SCAN": {"on_each_member's_sign": {"agree": 5, "disagree": 0, "too_close_to_tell": 3}, "on_each_pair's_order": {"agree": 24, "disagree": 1, "too_close_to_tell": 3}, "mean_difference": -0.0262, "mean_absolute_difference_as_percent_of_the_mean_size": 24.9, "mean_absolute_difference_in_changes_between_members_as_percent_of_their_mean_size": 27.9}, "RPBE against r²SCAN": {"on_each_member's_sign": {"agree": 5, "disagree": 0, "too_close_to_tell": 3}, "on_each_pair's_order": {"agree": 25, "disagree": 0, "too_close_to_tell": 3}, "mean_difference": -0.0388, "mean_absolute_difference_as_percent_of_the_mean_size": 14.0, "mean_absolute_difference_in_changes_between_members_as_percent_of_their_mean_size": 9.0}}}, {"quantity": "activation energy of that mover's dilute flux in the easiest direction less the perfect crystal's, in eV (with the segregation energy counted)", "methods_and_checks": [{"for": ["H as an interstitial", "B as an interstitial", "C as an interstitial", "N as an interstitial", "O as an interstitial", "F as an interstitial", "the Si interstitial"], "about": "r²SCAN forms and saddles in the DFT code, from a learned potential's search, with the other methods as single points on those structures, scaled to their own lattices. They're at 0 K, with one defect in a small periodic cell. Each migration barrier counts from the lowest state in its own cell, so a boundary that binds the mover can have a higher one than the crystal and still carry more. A migration barrier leaves out the cost of forming the defect. Antisites weren't sought beside a guest, while one of the host's own defects stands for any small group that was found with that atom less or more. Too few measurements could be compared to pass or fail our migration barriers in conducting compounds. The mean error of r²SCAN was 1.56 eV for 3 loosely measured activation energies of guests in films of TiN (205% of their size, with all of ours too high). Such measurements disagree widely, and a film may have open gaps between its grains."}, {"for": ["the Ti interstitial"], "about": "r²SCAN forms and saddles in the DFT code, from a learned potential's search, with the other methods as single points on those structures, scaled to their own lattices. They're at 0 K, with one defect in a small periodic cell. Each migration barrier counts from the lowest state in its own cell, so a boundary that binds the mover can have a higher one than the crystal and still carry more. A migration barrier leaves out the cost of forming the defect. Antisites weren't sought beside a guest, while one of the host's own defects stands for any small group that was found with that atom less or more. Too few measurements could be compared to pass or fail our migration barriers in conducting compounds. The mean error of r²SCAN was 1.56 eV for 3 loosely measured activation energies of guests in films of TiN (205% of their size, with all of ours too high). Such measurements disagree widely, and a film may have open gaps between its grains. The perfect crystal's energy, from which a segregation energy counts, is corrected to a cell of 384 sites, by r²SCAN's change there, in every method. "}], "members": [{"member": "H as an interstitial", "r²SCAN": 0.0, "PBEsol": -0.06, "RPBE": -0.05}, {"member": "B as an interstitial", "r²SCAN": -0.19, "PBEsol": -0.4, "RPBE": -0.23}, {"member": "C as an interstitial", "r²SCAN": -0.14, "PBEsol": -0.07, "RPBE": -0.15}, {"member": "N as an interstitial", "r²SCAN": -0.27, "PBEsol": -0.31, "RPBE": -0.26}, {"member": "O as an interstitial", "r²SCAN": -0.47, "PBEsol": -0.41, "RPBE": -0.43}, {"member": "F as an interstitial", "note": "For F as an interstitial, in the perfect crystal: its lowest form also has Si of the clean cell over 0.7 Å from any site, as when the guest pushes an atom aside or takes its place.", "r²SCAN": -0.24, "PBEsol": -0.27, "RPBE": -0.27}, {"member": "the Si interstitial", "r²SCAN": -0.75, "PBEsol": -1.08, "RPBE": -0.9}, {"member": "the Ti interstitial", "note": "For the Ti interstitial, at the boundary: its route along [01-1] passes a form with an atom on another element's site, and such routes weren't sought systematically. For the Ti interstitial, in the perfect crystal: its route in any direction passes a form with an atom on another element's site, and such routes weren't sought systematically.", "r²SCAN": -1.31, "PBEsol": -1.66, "RPBE": -1.34}], "agreement": {"margin": 0.05, "all methods": {"on_each_member's_sign": {"agree": 7, "disagree": 0, "too_close_to_tell": 1}, "on_each_pair's_order": {"agree": 22, "disagree": 1, "too_close_to_tell": 5}}, "PBEsol against r²SCAN": {"on_each_member's_sign": {"agree": 7, "disagree": 0, "too_close_to_tell": 1}, "on_each_pair's_order": {"agree": 22, "disagree": 1, "too_close_to_tell": 5}, "mean_difference": -0.111, "mean_absolute_difference_as_percent_of_the_mean_size": 34.1, "mean_absolute_difference_in_changes_between_members_as_percent_of_their_mean_size": 41.6}, "RPBE against r²SCAN": {"on_each_member's_sign": {"agree": 7, "disagree": 0, "too_close_to_tell": 1}, "on_each_pair's_order": {"agree": 24, "disagree": 0, "too_close_to_tell": 4}, "mean_difference": -0.0325, "mean_absolute_difference_as_percent_of_the_mean_size": 10.7, "mean_absolute_difference_in_changes_between_members_as_percent_of_their_mean_size": 13.1}}}]}